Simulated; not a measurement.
{"formula": "Ra2GdOsO6", "space_group": "Fm-3m", "property": "orbital make-up of the electronic states", "method": {"name": "r²SCAN, with Löwdin's projections of the states", "program": "our DFT code", "known_error": "In our tests on 61 crystals, our DFT code and VASP agreed within 0.05 eV on a centre and 1 point on a share nine times in ten, but another choice of orbitals often changes a share by 10 to 60% of itself, and typically moves a centre by 0.1 eV, or by 0.3 for an early metal's d and 0.7 for a metal's p."}, "notes": ["Our DFT code projects the states on free atoms' orbitals, made orthogonal by Löwdin's method, and our own script averages over energy, so counts and shares are approximate.", "A shell's centre is the mean energy of the middle 80% of its filled states, over all its element's atoms, and its marks are the means around their 10% and 90% points. Its count includes its share of the bonds, so a formally empty shell has one too.", "What a shell has below the lowest energy that is counted, as in the 2s bands of N, O and F, is left out, so its count can be short.", "r²SCAN puts Gd's filled 4f states about 3 eV too high, and its empty ones too low.", "Energies are from the valence-band top, and states are counted down to −12 eV. A shell may have gaps between its marks, so its centre is a mean and needn't be a level. Weight in a distant band can pull a mark far out, and the centre too.", "The shares of the highest filled and the lowest empty state are means over any states that are degenerate with them. Those within 0.3 eV can differ, since a flatter band nearby can outweigh that state.", "The rest of the states lies in shells that aren't named, such as most elements' outer s, or in no orbital, as between the atoms. Most metals' empty p shells aren't projected on, so their neighbours' counts and shares take in part of that weight.", "The empty d shell of Ra is projected on for the shares, and not for the counts.", "The d shells of Ra and Gd are wide enough to take in part of the neighbours' states, so their weight in the filled states can be too high.", "These states are calculated without spin–orbit coupling, which would split Gd 4f and Os 5d.", "The remaining notes are on the crystal's structure and ground state.", "Nearly all the compounds of Ra from which the hull is built are copies of like elements' compounds, so a missing competing phase is likelier than usual.", "The magnetic orders were compared without spin–orbit coupling, which is strong on Os, and can change which is lowest.", "r²SCAN can choose the wrong magnetic order, or give one to a crystal that really has none."], "caution": "The crystal's structure or ground state is in some doubt; see the notes after the results.", "structure": {"cell": {"a": 8.517}, "sites": [["Ra", "8c", 0.25, 0.25, 0.25], ["Gd", "4a", 0, 0, 0], ["Os", "4b", 0.5, 0.5, 0.5], ["O", "24e", 0.2678, 0, 0]], "relaxed_in": "r²SCAN", "starting_structure": "a guess, made by putting other elements into another crystal's structure, with its cell estimated from like compounds, by learned potentials and a fit to DFT's volumes"}, "values": {"filled_shells": {"Gd 5d": {"electrons_per_atom": 1.4, "centre_eV": -4.05, "lower_mark_eV": -8.5, "upper_mark_eV": -1.6}, "Gd 4f": {"electrons_per_atom": 7.1, "centre_eV": -3.54, "lower_mark_eV": -4.0, "upper_mark_eV": -2.8}, "Os 5d": {"electrons_per_atom": 5.3, "centre_eV": -4.38, "lower_mark_eV": -6.3, "upper_mark_eV": -0.3}, "O 2p": {"electrons_per_atom": 5.1, "centre_eV": -3.37, "lower_mark_eV": -5.9, "upper_mark_eV": -1.7}}, "shares_within_0.3_eV_of_the_valence_band_top_percent": {"O 2p": 46, "Os 5d": 46, "Ra 6d": 3, "Gd 5d": 2, "Gd 4f": 1, "the rest": 3}, "shares_within_0.3_eV_of_the_conduction_band_bottom_percent": {"Os 5d": 61, "Gd 5d": 16, "O 2p": 16, "Ra 6d": 4, "the rest": 2}, "shares_of_the_highest_filled_state_percent": {"O 2p": 50, "Os 5d": 47, "Ra 6d": 2, "the rest": 1}, "shares_of_the_lowest_empty_state_percent": {"Os 5d": 62, "Gd 5d": 20, "O 2p": 11, "Ra 6d": 5, "the rest": 2}}, "ground_state": {"method": "r²SCAN", "program": "our DFT code", "energy_above_hull_meV_per_atom": 0, "magnetic_order": "antiferromagnetic"}, "notes_on_the_results": {"notes": ["The remaining notes are on the crystal's structure and ground state.", "Without a U, the gap in r²SCAN of a compound with moments on an open d shell can be several times too narrow."]}, "run_times": {"this_property": ["Our DFT code, r²SCAN single point with density of states, 2 runs (20 atoms, 100 k-points, 567-point k-mesh for the density of states, spin-polarised): 37 to 44 s each on 16 vCPUs (Intel Xeon).", "Of these, the runs added for the analysis of the shells (methods run: r²SCAN) used 12 vCPU-minutes.", "Of these, the runs added for the analysis of the band edges (methods run: r²SCAN) used 9.9 vCPU-minutes.", "A calculation may also rest on runs that weren't added for it."]}}